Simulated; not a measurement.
{"series": "added HX (4.5 per nm², or 3/4 for each (1×1) cell of the unreconstructed face), on bare wurtzite ZnO(10-10)", "what_changes": "the halogen X", "about": "These values are gathered from the members' own records, and the series may have further members that aren't given here. A pair of members is compared in the methods that have both. The methods disagree on it if two put it in opposite orders, each by more than any stated margin, and it's otherwise too close to tell if one is within that margin. Signs are counted likewise. A percentage is null where the mean size is within the margin. Agreement between methods doesn't show that they're right.", "quantities": [{"quantity": "the mean energy of HX(g) → HX(surface, split or whole), in eV", "methods_and_checks": ["r²SCAN+rVV10, on the lowest structures that a search on learned potentials and DFT's relaxations found. A mean or a change counts from the starting surface. RPBE, rev-vdW-DF2 and HSE06 are single points on the r²SCAN+rVV10 structures and lattice, and of those only rev-vdW-DF2 has dispersion. The cell keeps the untreated lattice, so a modified layer can be strained. Energies have no zero-point, thermal or spin–orbit terms, and none is a barrier. These values haven't been checked against measurements."], "members": [{"member": "F", "note": "Back bonds broken in the cell: 6. Added atoms that lie beneath a neighbour, other than H on N, O or a halogen: 0. Still whole: 0 of the 6 HF. New bonds among the surface's own atoms: 2 Zn–O. Formed, and still on the surface: 2 H₂O (2 bonded to an atom of the surface).", "r²SCAN+rVV10": -1.67, "RPBE": -1.2, "rev-vdW-DF2": -1.47, "HSE06": -1.48}, {"member": "Cl", "note": "The added atoms lie on the surface, and break none of its back bonds. Still whole: 0 of the 6 HCl.", "r²SCAN+rVV10": -2.27, "RPBE": -1.66, "rev-vdW-DF2": -2.04, "HSE06": -2.04}, {"member": "Br", "note": "The added atoms lie on the surface, and break none of its back bonds. Still whole: 0 of the 6 HBr.", "r²SCAN+rVV10": -2.48, "RPBE": -1.81, "rev-vdW-DF2": -2.24, "HSE06": -2.22}], "agreement": {"margin": 0.03, "all methods": {"on_each_member's_sign": {"agree": 3, "disagree": 0}, "on_each_pair's_order": {"agree": 3, "disagree": 0}}, "RPBE against r²SCAN+rVV10": {"on_each_member's_sign": {"agree": 3, "disagree": 0}, "on_each_pair's_order": {"agree": 3, "disagree": 0}, "mean_difference": 0.583, "mean_absolute_difference_as_percent_of_the_mean_size": 27.3, "mean_absolute_difference_in_changes_between_members_as_percent_of_their_mean_size": 24.7}, "rev-vdW-DF2 against r²SCAN+rVV10": {"on_each_member's_sign": {"agree": 3, "disagree": 0}, "on_each_pair's_order": {"agree": 3, "disagree": 0}, "mean_difference": 0.223, "mean_absolute_difference_as_percent_of_the_mean_size": 10.4, "mean_absolute_difference_in_changes_between_members_as_percent_of_their_mean_size": 4.9}, "HSE06 against r²SCAN+rVV10": {"on_each_member's_sign": {"agree": 3, "disagree": 0}, "on_each_pair's_order": {"agree": 3, "disagree": 0}, "mean_difference": 0.227, "mean_absolute_difference_as_percent_of_the_mean_size": 10.6, "mean_absolute_difference_in_changes_between_members_as_percent_of_their_mean_size": 8.6}}}, {"quantity": "the rise of the vacuum level over the slab's inside, in eV", "methods_and_checks": [{"for": ["F"], "about": "r²SCAN+rVV10, on the lowest structures that a search on learned potentials and DFT's relaxations found. A mean or a change counts from the starting surface. RPBE, rev-vdW-DF2 and HSE06 are single points on the r²SCAN+rVV10 structures and lattice, and of those only rev-vdW-DF2 has dispersion. The cell keeps the untreated lattice, so a modified layer can be strained. Energies have no zero-point, thermal or spin–orbit terms, and none is a barrier. These values haven't been checked against measurements. A rebuilt layer's shift of levels depends on the structure that its search ended in, which all the methods share. In 76 such layers a second search moved it by a mean 22% (0.24 eV) in r²SCAN+rVV10, and by up to 2 eV, with a change of sign. It moved 78 plain overlayers' shifts by a mean 4%, and seven of those by 0.05 to 0.5 eV."}, {"for": ["Cl", "Br"], "about": "r²SCAN+rVV10, on the lowest structures that a search on learned potentials and DFT's relaxations found. A mean or a change counts from the starting surface. RPBE, rev-vdW-DF2 and HSE06 are single points on the r²SCAN+rVV10 structures and lattice, and of those only rev-vdW-DF2 has dispersion. The cell keeps the untreated lattice, so a modified layer can be strained. Energies have no zero-point, thermal or spin–orbit terms, and none is a barrier. These values haven't been checked against measurements."}], "members": [{"member": "F", "r²SCAN+rVV10": 0.81, "RPBE": 0.83, "rev-vdW-DF2": 0.77, "HSE06": 0.92}, {"member": "Cl", "r²SCAN+rVV10": 1.16, "RPBE": 1.2, "rev-vdW-DF2": 1.04, "HSE06": 1.3}, {"member": "Br", "r²SCAN+rVV10": 1.04, "RPBE": 1.07, "rev-vdW-DF2": 0.89, "HSE06": 1.19}], "agreement": {"margin": 0.03, "all methods": {"on_each_member's_sign": {"agree": 3, "disagree": 0}, "on_each_pair's_order": {"agree": 3, "disagree": 0}}, "RPBE against r²SCAN+rVV10": {"on_each_member's_sign": {"agree": 3, "disagree": 0}, "on_each_pair's_order": {"agree": 3, "disagree": 0}, "mean_difference": 0.03, "mean_absolute_difference_as_percent_of_the_mean_size": 3.0, "mean_absolute_difference_in_changes_between_members_as_percent_of_their_mean_size": 5.7}, "rev-vdW-DF2 against r²SCAN+rVV10": {"on_each_member's_sign": {"agree": 3, "disagree": 0}, "on_each_pair's_order": {"agree": 3, "disagree": 0}, "mean_difference": -0.103, "mean_absolute_difference_as_percent_of_the_mean_size": 10.3, "mean_absolute_difference_in_changes_between_members_as_percent_of_their_mean_size": 31.4}, "HSE06 against r²SCAN+rVV10": {"on_each_member's_sign": {"agree": 3, "disagree": 0}, "on_each_pair's_order": {"agree": 3, "disagree": 0}, "mean_difference": 0.133, "mean_absolute_difference_as_percent_of_the_mean_size": 13.3, "mean_absolute_difference_in_changes_between_members_as_percent_of_their_mean_size": 11.4}}}, {"quantity": "the energy to take off ZnX₂(g), in eV", "methods_and_checks": ["r²SCAN+rVV10. Each value is one local removal from the lowest structure that a search found, with ligands from within 5 Å. What stays behind was only relaxed, so a value is an upper bound, and can jump by several eV between members with the atom that was within reach and how well its hole heals. All the methods share those structures, so their agreement doesn't make such a jump a trend in etching. None has been checked against a measurement. RPBE, rev-vdW-DF2 and HSE06 are single points on the r²SCAN+rVV10 structures and lattice, and of those only rev-vdW-DF2 has dispersion. The cell keeps the untreated lattice, so a modified layer can be strained. Energies have no zero-point, thermal or spin–orbit terms, and none is a barrier."], "members": [{"member": "F", "note": "Bonds cut: 2 Zn–O and 2 Zn–F. It had 2 of its 2 ligands already.", "r²SCAN+rVV10": 4.76, "RPBE": 2.81, "rev-vdW-DF2": 3.99, "HSE06": 4.0}, {"member": "Cl", "note": "Bonds cut: 3 Zn–O and 2 Zn–Cl. It had 1 of its 2 ligands, and took 1 from other atoms.", "r²SCAN+rVV10": 3.51, "RPBE": 1.85, "rev-vdW-DF2": 3.04, "HSE06": 2.62}, {"member": "Br", "note": "Bonds cut: 3 Zn–O and 2 Zn–Br. It had 1 of its 2 ligands, and took 1 from other atoms.", "r²SCAN+rVV10": 3.63, "RPBE": 1.82, "rev-vdW-DF2": 3.14, "HSE06": 2.63}], "agreement": {"margin": 0.03, "all methods": {"on_each_member's_sign": {"agree": 3, "disagree": 0}, "on_each_pair's_order": {"agree": 2, "disagree": 0, "too_close_to_tell": 1}}, "RPBE against r²SCAN+rVV10": {"on_each_member's_sign": {"agree": 3, "disagree": 0}, "on_each_pair's_order": {"agree": 2, "disagree": 0, "too_close_to_tell": 1}, "mean_difference": -1.81, "mean_absolute_difference_as_percent_of_the_mean_size": 45.5, "mean_absolute_difference_in_changes_between_members_as_percent_of_their_mean_size": 23.2}, "rev-vdW-DF2 against r²SCAN+rVV10": {"on_each_member's_sign": {"agree": 3, "disagree": 0}, "on_each_pair's_order": {"agree": 3, "disagree": 0}, "mean_difference": -0.577, "mean_absolute_difference_as_percent_of_the_mean_size": 14.5, "mean_absolute_difference_in_changes_between_members_as_percent_of_their_mean_size": 24.0}, "HSE06 against r²SCAN+rVV10": {"on_each_member's_sign": {"agree": 3, "disagree": 0}, "on_each_pair's_order": {"agree": 2, "disagree": 0, "too_close_to_tell": 1}, "mean_difference": -0.883, "mean_absolute_difference_as_percent_of_the_mean_size": 22.3, "mean_absolute_difference_in_changes_between_members_as_percent_of_their_mean_size": 19.2}}}, {"quantity": "the energy to take off H₂O(g), in eV", "methods_and_checks": ["r²SCAN+rVV10. Each value is one local removal from the lowest structure that a search found, with ligands from within 5 Å. What stays behind was only relaxed, so a value is an upper bound, and can jump by several eV between members with the atom that was within reach and how well its hole heals. All the methods share those structures, so their agreement doesn't make such a jump a trend in etching. None has been checked against a measurement. RPBE, rev-vdW-DF2 and HSE06 are single points on the r²SCAN+rVV10 structures and lattice, and of those only rev-vdW-DF2 has dispersion. The cell keeps the untreated lattice, so a modified layer can be strained. Energies have no zero-point, thermal or spin–orbit terms, and none is a barrier."], "members": [{"member": "F", "note": "Bonds cut: 1 Zn–O. It had 2 of its 2 ligands already.", "r²SCAN+rVV10": 1.67, "RPBE": 1.03, "rev-vdW-DF2": 1.5, "HSE06": 1.4}, {"member": "Cl", "note": "Bonds cut: 1 O–H and 3 Zn–O. It had 1 of its 2 ligands, and took 1 from other atoms.", "r²SCAN+rVV10": 2.12, "RPBE": 1.57, "rev-vdW-DF2": 1.92, "HSE06": 1.92}, {"member": "Br", "note": "Bonds cut: 3 Zn–O and 1 O–H. It had 1 of its 2 ligands, and took 1 from other atoms.", "r²SCAN+rVV10": 2.17, "RPBE": 1.59, "rev-vdW-DF2": 1.95, "HSE06": 1.93}], "agreement": {"margin": 0.03, "all methods": {"on_each_member's_sign": {"agree": 3, "disagree": 0}, "on_each_pair's_order": {"agree": 2, "disagree": 0, "too_close_to_tell": 1}}, "RPBE against r²SCAN+rVV10": {"on_each_member's_sign": {"agree": 3, "disagree": 0}, "on_each_pair's_order": {"agree": 2, "disagree": 0, "too_close_to_tell": 1}, "mean_difference": -0.59, "mean_absolute_difference_as_percent_of_the_mean_size": 29.7, "mean_absolute_difference_in_changes_between_members_as_percent_of_their_mean_size": 18.0}, "rev-vdW-DF2 against r²SCAN+rVV10": {"on_each_member's_sign": {"agree": 3, "disagree": 0}, "on_each_pair's_order": {"agree": 2, "disagree": 0, "too_close_to_tell": 1}, "mean_difference": -0.197, "mean_absolute_difference_as_percent_of_the_mean_size": 9.9, "mean_absolute_difference_in_changes_between_members_as_percent_of_their_mean_size": 10.0}, "HSE06 against r²SCAN+rVV10": {"on_each_member's_sign": {"agree": 3, "disagree": 0}, "on_each_pair's_order": {"agree": 2, "disagree": 0, "too_close_to_tell": 1}, "mean_difference": -0.237, "mean_absolute_difference_as_percent_of_the_mean_size": 11.9, "mean_absolute_difference_in_changes_between_members_as_percent_of_their_mean_size": 14.0}}}]}